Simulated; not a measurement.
{"series": "Reactions of CuCl in the gas: insertion at Cu–Cl", "what_changes": "the other molecule", "about": "These values are gathered from the members' own records, and the series may have further members that aren't given here. A pair of members is compared in the methods that have both. The methods disagree on it if two put it in opposite orders, each by more than any stated margin, and it's otherwise too close to tell if one is within that margin. Signs are counted likewise. A percentage is null where the mean size is within the margin. Agreement between methods doesn't show that they're right.", "quantities": [{"quantity": "the reaction's enthalpy at 298 K, in kJ/mol", "methods_and_checks": ["Single points in def2-TZVPD in PySCF, on ωB97X-D3(BJ) structures (or in a few cases ωB97X-V's) that the learned potential OrbMol-v2 proposed, with harmonic thermal terms. Each is one reaction of free molecules in the gas, which was listed by rule, and the pair may react faster in another way. Against measurements on small molecules, ωB97M-V missed three of our five marks. Its reaction enthalpies are off by 7 kJ/mol on average (8%) in 27 cases with no transition metal, which passed, and by 20 (24%) in 14 with one, which missed. Its 16 rates of abstraction are off threefold on average, which passed. Its 12 other rates are off twentyfold, and their changes between like cases by 106%, which missed. The worst are its only two of transition metals: Ti(NMe2)4 with NH3 is ten million times too slow, for no known reason, and Fe(CO)4 with H2, which changes spin, 20,000 times too fast. Its 20 activation energies are off by 7 kJ/mol (42%), which missed. In that order CCSD(T), which lacks that Ti case, is off by 6%, 16%, elevenfold, eightfold and 21%. Four more cases have no calculated rate. Nearly all the rates are of silanes and germanes, and none is of Mo, W, Ru, Rh or Ir, nor of an exchange between centres, a silylation, an addition to an oxo or a transfer of O."], "members": [{"member": "CuCl + SiCl2 → Cu(SiCl3)", "note": "Its own record has doubts.", "ωB97M-V": -171.9, "PW6B95-D3(BJ)": -182.2, "PBE0-D3(BJ)": -195.5, "r²SCAN-D4": -206.6}, {"member": "CuCl + SiF2 → Cu(SiClF2)", "note": "Its own record has doubts.", "ωB97M-V": -165.4, "PW6B95-D3(BJ)": -178.1, "PBE0-D3(BJ)": -190.6, "r²SCAN-D4": -207.1}, {"member": "CuCl + SiH2 → Cu(SiH2Cl)", "note": "Its own record has doubts.", "ωB97M-V": -246.3, "PW6B95-D3(BJ)": -263.1, "PBE0-D3(BJ)": -273.1, "r²SCAN-D4": -288.7}, {"member": "CuCl + SiHCl → Cu(SiHCl2)", "note": "Its own record has doubts.", "ωB97M-V": -214.7, "PW6B95-D3(BJ)": -227.8, "PBE0-D3(BJ)": -239.7, "r²SCAN-D4": -254.1}], "agreement": {"margin": 4.0, "all methods": {"on_each_member's_sign": {"agree": 4, "disagree": 0}, "on_each_pair's_order": {"agree": 5, "disagree": 0, "too_close_to_tell": 1}}, "PW6B95-D3(BJ) against ωB97M-V": {"on_each_member's_sign": {"agree": 4, "disagree": 0}, "on_each_pair's_order": {"agree": 6, "disagree": 0}, "mean_difference": -13.2, "mean_absolute_difference_as_percent_of_the_mean_size": 6.6, "mean_absolute_difference_in_changes_between_members_as_percent_of_their_mean_size": 7.0}, "PBE0-D3(BJ) against ωB97M-V": {"on_each_member's_sign": {"agree": 4, "disagree": 0}, "on_each_pair's_order": {"agree": 6, "disagree": 0}, "mean_difference": -25.1, "mean_absolute_difference_as_percent_of_the_mean_size": 12.6, "mean_absolute_difference_in_changes_between_members_as_percent_of_their_mean_size": 3.4}, "r²SCAN-D4 against ωB97M-V": {"on_each_member's_sign": {"agree": 4, "disagree": 0}, "on_each_pair's_order": {"agree": 5, "disagree": 0, "too_close_to_tell": 1}, "mean_difference": -39.5, "mean_absolute_difference_as_percent_of_the_mean_size": 19.8, "mean_absolute_difference_in_changes_between_members_as_percent_of_their_mean_size": 8.9}}}]}